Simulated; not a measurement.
{"material": "Pnma Ba₅P₄(010) on Fm-3m CrN(100)", "family": "junctions of semiconductors and insulators", "design": {"substrate": "CrN", "film": "Ba5P4", "fit": 1}, "method": "Our DFT code. r²SCAN+rVV10 with PAW at 480 eV and a dipole correction, on two stoichiometric slabs that meet at one interface, in vacuum. A metal's slab is about 12 Å thick, and another's about 18 to 22 Å, or less in the densest crystals. The learned potential PET-MAD, with D3, thins the strained film, relaxes each slab's far face, and searches the placings of a few stored endings. It moves a magnetic metal, and some other magnets, only as a whole, and those thin as a usual metal does. For up to three pairs of endings, DFT then relaxes up to 6 Å on each side of the interface, with the rest of the film rigid, and the same atoms of each slab alone. The values are those of the pair with the highest work of separation less the cost of its two cuts, which is the potential's less what the bare slabs gain in DFT. Band edges are the unstrained bulk crystals' in HSE06, plus spin–orbit shifts from r²SCAN in VASP where an element is as heavy as Cu (in a magnet, only with Se, Br, Te or I). They are lined up by the atoms' potentials in each slab's middle, and followed to the interface along any field there. Where a metal's carriers enter r²SCAN's own bands, they are read just behind the relaxed atoms. The crystals were relaxed once beforehand in VASP's r²SCAN+rVV10, and PET-MAD ranked their faces.", "check_against_measurements": {"summary": "The valence offsets were compared with published measurements on 103 pairs, whatever face was measured, and the conduction offsets on 40, many of them derived from measured gaps. They were 0.91 and 0.93 eV off (root mean square). Half of the valence offsets were within 0.38 eV, but 19 missed by over 1 eV, and the worst by 3.9 eV. Sorted afterwards, those with a face that is said to be made neutral by a partly filled plane, or with a warning of a field, did no better than predicting no change, and those with a gap of over 6 eV were about 1.2 eV off. The work and the dipole are unchecked. About a fifth of the library was added after this comparison: most of its magnets, ordered alloys and semimetals, every crystal of over 24 atoms, and those with Pr, Nd or a noble gas.", "properties": {"valence offset": {"bar": "missed, with a mean error in a change of 0.92 eV, against a bar of 0.35 and 1.76 for predicting no change", "least_change_taken_as_resolved": "0.95 eV"}, "conduction offset": {"bar": "missed, with a mean error in a change of 0.70 eV, against a bar of 0.35 and 1.42 for predicting no change", "least_change_taken_as_resolved": "0.95 eV"}}}, "known_limit": "Our DFT code often warns that a k-mesh, which is shifted off Γ, lacks the crystal's symmetry. For 107 bulk crystals with that warning, the HSE06 gaps were within 0.1 eV of VASP's. Its effect on the slabs is untested.", "no_result": "The band edges of bulk Ba₅P₄ couldn't be calculated, so no DFT was run on the interface. The electrons did not reach self-consistency.", "run_times": ["r²SCAN+rVV10 potentials and edges of a bulk crystal in our DFT code, 2 runs (4 to 36 atoms): 5 to 35 s each on 16 vCPUs (AMD EPYC, Intel Xeon).", "HSE06 band edges of a bulk crystal in our DFT code (4 atoms): 26 s on 16 vCPUs (Intel Xeon).", "HSE06 band edges of a bulk crystal in our DFT code (36 atoms): 22 s on 60 vCPUs (AMD EPYC).", "a step, with no result: 1,760 s on 16 vCPUs (AMD EPYC).", "structure search with the learned potential PET-MAD and D3 (230 atoms): 345 s on 16 vCPUs (AMD EPYC)."]}